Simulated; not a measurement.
{"subject": "Diffusion of N along the Σ3 (111)[1-10] symmetric tilt boundary of W (bcc)", "series": ["Solutes and the host's own atoms diffusing along the Σ3 (111)[1-10] symmetric tilt boundary of W (bcc), in which the moving element changes", "Diffusion of N along grain boundaries of W (bcc), in which the boundary changes", "Diffusion of N along the Σ3 (111)[1-10] symmetric tilt boundary of metals, in which the host changes"], "method": "Plane-wave PAW r²SCAN, at a cutoff of 510 eV, with no spin–orbit coupling, zero-point energy, tunnelling or entropy. The periodic cell has 120 sites and one defect, 9.0 Å from its images. Its size is fixed, as are the atoms at its second boundary, 14.1 Å away. The perfect crystal's cell has 128 sites, and meshes that are about as dense. A learned potential proposed the defect's forms and the hops between them, some of several atoms at once, within about 4.5 Å of the boundary. An optimiser of ours then relaxed on r²SCAN's forces the forms that might be lowest, and the forms and saddles of the lowest routes, aiming at 0.03 eV/Å, on 6 k-points and with a Gaussian smearing of 0.25 eV. Those runs had no spin. Hops in which atoms pass from site to site in a ring round the cell were left out. Each relaxed hop was traced from end to end, in steps that move no atom by more than about 1 Å, so a short one may have no points but its ends and its top. No frequencies were calculated. Each energy is a single point on 30 k-points, with a search for lower electronic states, extrapolated from a smearing of 0.15 eV. There the program solves a few k-points and interpolates to the rest, and the search's trials take a coarser mesh. The other methods are such single points on r²SCAN's deciding structures, on 30 k-points, scaled to their own volume of W: PBEsol (480 eV, lengths × 0.9952) and RPBE (480 eV, lengths × 1.0091). Lengths, charges and moments are r²SCAN's. A route is a chain of hops that carries N on without end, at least partly along the named direction, and its migration barrier is its highest point over that defect's lowest form. Each activation energy counts from the lowest state in its own cell, so where the boundary binds the mover it can have a higher one than the crystal and still carry more. An activation energy adds the cost of forming that defect from the lowest state of N in the same cell, with the host's atoms taken from or given to the perfect crystal. N was made to travel only as an interstitial.", "known_errors": "In random cases without a gap, a second search, twice as hard and on another potential, changed the easiest direction's value by 0.03 eV on average (2% of the mean value), and by over 0.1 eV in 4 of 32, and the other direction's by 0.02 eV on average (1% of the mean value), and by over 0.1 eV in 3 of 32. In tests, mostly of metals' grain boundaries, a new search in a cell of about twice the area changed the easiest direction's value by 0.15 eV on average (8% of the mean value), and by over 0.1 eV in 7 of 12, and the other direction's by 0.13 eV on average (6% of the mean value), and by over 0.1 eV in 3 of 11. One ordered boundary or interface at 0 K isn't a real one, which is more disordered and has many routes.", "lab_check": "This sort missed its lab check, of activation energies in metals. Differences between guests in one metal were off by 0.41 eV, or 148% of their measured size. Differences between metals' self-diffusion were off by 0.50 eV, or 54% of their measured size. Most guests' measurements are of the triple product, which includes segregation, and were compared with the route's top over the guest in the perfect crystal. The median of three of our higher-energy boundaries stood for a polycrystal. Each was taken in its easiest direction, though a real polycrystal needs the harder ones too.", "clean_boundary": {"method": "r²SCAN", "crystal": "bcc", "sigma": 3, "disorientation_deg": 60.0, "energy_J_m2": 2.584, "excess_volume_A": 0.36, "work_of_separation_J_m2": 5.09, "roomiest_hole_radius_A": 2.16, "roomiest_hole_radius_in_the_bulk_A": 1.77, "repeat_in_coincidence_cells": 1, "found_by": "A search of 3,312 trials on interatomic potentials, ranked by the learned PET-MAD, varied the grains' slide, the boundary's number of atoms and its repeat, at the crystal's composition. r²SCAN relaxed the lowest candidates, and this is the lowest of those that ended soundly, or the simplest that ties with it. Another form lies within 3% of its energy."}, "in_the_perfect_crystal": [{"defect": "N on a site", "searched": {"PET-MAD": {"starts": 5, "forms": 1}, "r²SCAN": {"forms": 1}}, "forms": [{"form": "A", "N": {"neighbours_A": {"W": [2.04, 2.14, 2.14, 2.14, 2.15]}, "next_atom_beyond_those_A": 3.46, "Voronoi_volume_A3": 13.1, "from_the_nearest_W_site_A": 1.36, "Bader_charge_e": -1.5}, "over_the_lowest_form_eV": {"r²SCAN": 0.0}}], "lowest_form_over_the_lowest_state_of_N_here_eV": {"r²SCAN": 0.93, "PBEsol": 0.8, "RPBE": 0.73}}, {"defect": "N as an interstitial", "searched": {"PET-MAD": {"starts": 18, "forms": 1, "paths": 9}, "r²SCAN": {"forms": 1, "paths": 1}}, "forms": [{"form": "A", "N": {"neighbours_A": {"W": [1.91, 1.91, 2.21, 2.21, 2.21, 2.21]}, "next_atom_beyond_those_A": 3.56, "Voronoi_volume_A3": 9.4, "Bader_charge_e": -1.66}, "over_the_lowest_form_eV": {"r²SCAN": 0.0}}], "lowest_form_over_the_lowest_state_of_N_here_eV": {"r²SCAN": 0.0, "PBEsol": 0.0, "RPBE": 0.0}, "main_hops": [{"hop": 1, "between_forms": ["A", "A"], "atoms_that_move_A": [["N", 1.59]], "N_at_the_top": {"neighbours_A": {"W": [1.95, 1.95, 1.95, 1.95]}, "next_atom_beyond_those_A": 2.89, "Voronoi_volume_A3": 10.0, "Bader_charge_e": -1.54}, "top_over_its_two_ends_eV": {"r²SCAN": [0.82, 0.82]}, "top_over_the_lowest_form_eV": {"r²SCAN": 0.82}}], "lowest_route_in_any_direction": {"hops_in_a_repeat": 2, "repeat_A": 3.17, "highest_hop": 1, "migration_barrier_eV": {"r²SCAN": 0.82, "PBEsol": 0.76, "RPBE": 0.68}}}], "at_the_boundary": [{"defect": "N on a site", "searched": {"PET-MAD": {"starts": 21, "forms": 8}, "r²SCAN": {"forms": 3}}, "forms": [{"form": "A", "N": {"height_A": 0.05, "neighbours_A": {"W": [2.04, 2.06, 2.13, 2.14, 2.14]}, "next_atom_beyond_those_A": 3.47, "Voronoi_volume_A3": 12.3, "from_the_nearest_W_site_A": 1.94, "Bader_charge_e": -1.56}, "over_the_lowest_form_eV": {"r²SCAN": 0.0}}], "lowest_form_over_the_lowest_state_of_N_here_eV": {"r²SCAN": 1.35, "PBEsol": 1.38, "RPBE": 1.23}}, {"defect": "N as an interstitial", "searched": {"PET-MAD": {"starts": 45, "forms": 10, "paths": 347}, "r²SCAN": {"forms": 3, "paths": 2, "further_tops_looked_at": 5}}, "forms": [{"form": "A", "N": {"height_A": 0.0, "neighbours_A": {"W": [2.14, 2.14, 2.14, 2.14, 2.2, 2.2]}, "next_atom_beyond_those_A": 3.46, "Voronoi_volume_A3": 10.7, "Bader_charge_e": -1.59}, "over_the_lowest_form_eV": {"r²SCAN": 0.0}}], "lowest_form_over_the_lowest_state_of_N_here_eV": {"r²SCAN": 0.0, "PBEsol": 0.0, "RPBE": 0.0}, "main_hops": [{"hop": 1, "between_forms": ["A", "A"], "atoms_that_move_A": [["N", 1.7]], "N_at_the_top": {"height_A": 0.0, "neighbours_A": {"W": [2.02, 2.02, 2.05]}, "next_atom_beyond_those_A": 2.71, "Voronoi_volume_A3": 11.8, "Bader_charge_e": -1.36}, "top_over_its_two_ends_eV": {"r²SCAN": [1.23, 1.23]}, "top_over_the_lowest_form_eV": {"r²SCAN": 1.23}}, {"hop": 2, "between_forms": ["A", "A"], "atoms_that_move_A": [["N", 2.78]], "N_at_the_top": {"height_A": 0.78, "neighbours_A": {"W": [1.88, 1.9]}, "next_atom_beyond_those_A": 2.33, "Voronoi_volume_A3": 12.3, "Bader_charge_e": -1.48}, "top_over_its_two_ends_eV": {"r²SCAN": [2.37, 2.37]}, "top_over_the_lowest_form_eV": {"r²SCAN": 2.37}}], "lowest_route_along_[1-10]": {"hops_in_a_repeat": 2, "repeat_A": {"[1-10]": 2.24, "[11-2]": 3.88}, "highest_hop": 2, "migration_barrier_eV": {"r²SCAN": 2.37, "PBEsol": 2.48, "RPBE": 2.19}}, "lowest_route_along_[11-2]": {"hops_in_a_repeat": 2, "repeat_A": {"[1-10]": 2.24, "[11-2]": 3.88}, "highest_hop": 2, "migration_barrier_eV": {"r²SCAN": 2.37, "PBEsol": 2.48, "RPBE": 2.19}}}], "result": {"in the perfect crystal": {"carried_in_r²SCAN_by": "N as an interstitial", "activation_energy_eV": {"r²SCAN": 0.82, "PBEsol": 0.76, "RPBE": 0.68}}, "along [1-10]": {"carried_in_r²SCAN_by": "N as an interstitial", "activation_energy_eV": {"r²SCAN": 2.37, "PBEsol": 2.48, "RPBE": 2.19}}, "along [11-2]": {"carried_in_r²SCAN_by": "N as an interstitial", "activation_energy_eV": {"r²SCAN": 2.37, "PBEsol": 2.48, "RPBE": 2.19}}, "segregation_energy_eV_negative_if_bound": {"r²SCAN": -3.27, "PBEsol": -3.18, "RPBE": -2.96}, "easiest_top_over_the_lowest_state_in_the_perfect_crystal_eV": {"r²SCAN": -0.9, "PBEsol": -0.69, "RPBE": -0.77}, "easiest_direction_less_the_perfect_crystal_eV": {"r²SCAN": 1.55, "PBEsol": 1.72, "RPBE": 1.51}, "agreement": "The methods agree on the sign. In r²SCAN, PBEsol and RPBE the activation energy is higher along the boundary. They span 0.21 eV, or 12% of the largest.", "with_the_segregation_energy_counted": {"about": "That difference plus the segregation energy is the change in the activation energy of the flux of N, while it's dilute and in equilibrium with the perfect crystal. A strongly bound one soon fills its sites, and then gains less.", "easiest_direction_less_the_perfect_crystal_eV": {"r²SCAN": -1.73, "PBEsol": -1.46, "RPBE": -1.45}, "agreement": "The methods agree on the sign. In r²SCAN, PBEsol and RPBE that flux has a lower activation energy along the boundary. They span 0.28 eV, or 16% of the largest."}, "log10_rates": {"about": "The common logarithm of (kT/h) exp(−E/kT), per second, with that activation energy as E. The prefactor is assumed, and entropies and correlation are left out, so it may be off by a few powers of ten.", "at_100_C": {"easiest direction": {"r²SCAN": -19.1, "PBEsol": -20.6, "RPBE": -16.7, "spread": 3.9}, "perfect crystal": {"r²SCAN": 1.8, "PBEsol": 2.6, "RPBE": 3.7, "spread": 1.9}}, "at_400_C": {"easiest direction": {"r²SCAN": -4.6, "PBEsol": -5.4, "RPBE": -3.2, "spread": 2.2}, "perfect crystal": {"r²SCAN": 7.0, "PBEsol": 7.5, "RPBE": 8.1, "spread": 1.1}}}}, "structures": {"of": "N as an interstitial, at the boundary, relaxed in r²SCAN", "cell_A": [[8.9633, 0.0, 0.0], [4.4816, 7.7624, 0.0], [0.0, 0.0, 28.1601]], "boundary_at_z_A": 14.08, "symbols": "W W W W W W W W W W W W W W W W W W W W W W W W W W W W W W W W W W W W W W W W W W W W W W W W W W W W W W W W W W W W W W W W W W W W W W W W W W W W W W W W W W W W W W W W W W W W W W W W W W W W W W W W W W W W W W W W W W W W W W W W N", "lowest_form_A": [[0.0, 0.0, 0.0], [4.48, 2.59, 1.24], [2.24, 1.29, 2.0], [2.24, 1.29, 26.16], [4.48, 2.59, 26.92], [2.24, 3.88, 0.0], [6.72, 6.47, 1.24], [4.48, 5.18, 2.0], [4.48, 5.18, 26.16], [6.72, 6.47, 26.92], [4.48, 0.0, 0.0], [8.96, 2.59, 1.24], [6.72, 1.29, 2.0], [6.72, 1.29, 26.16], [8.96, 2.59, 26.92], [6.72, 3.88, 0.0], [11.2, 6.47, 1.24], [8.96, 5.18, 2.0], [8.96, 5.18, 26.16], [11.2, 6.47, 26.92], [0.0, 0.0, 2.9], [4.48, 2.59, 3.86], [2.24, 1.29, 4.75], [0.0, -0.0, 5.66], [4.48, 2.59, 6.59], [2.24, 1.29, 7.49], [-0.0, -0.0, 8.42], [4.48, 2.59, 9.33], [2.25, 1.3, 10.21], [-0.01, -0.01, 11.16], [4.47, 2.58, 12.17], [2.15, 1.24, 12.8], [-0.01, -0.01, 14.08], [2.15, 1.23, 15.36], [4.47, 2.58, 15.99], [-0.01, -0.01, 17.0], [2.25, 1.3, 17.95], [4.48, 2.58, 18.83], [-0.0, -0.0, 19.74], [2.24, 1.29, 20.67], [4.48, 2.58, 21.57], [0.0, -0.0, 22.5], [2.24, 1.29, 23.41], [4.48, 2.59, 24.3], [0.0, -0.0, 25.26], [2.24, 3.88, 2.9], [6.72, 6.47, 3.86], [4.48, 5.17, 4.75], [2.24, 3.88, 5.66], [6.72, 6.47, 6.59], [4.48, 5.18, 7.49], [2.24, 3.88, 8.42], [6.72, 6.47, 9.33], [4.49, 5.16, 10.22], [2.24, 3.88, 11.18], [6.73, 6.46, 12.08], [4.51, 5.21, 12.84], [2.33, 3.87, 14.08], [4.51, 5.2, 15.32], [6.73, 6.46, 16.08], [2.24, 3.88, 16.98], [4.49, 5.15, 17.94], [6.73, 6.47, 18.83], [2.24, 3.88, 19.74], [4.48, 5.17, 20.67], [6.72, 6.47, 21.57], [2.24, 3.88, 22.5], [4.48, 5.17, 23.41], [6.72, 6.47, 24.3], [2.24, 3.88, 25.26], [4.48, -0.0, 2.9], [8.96, 2.59, 3.86], [6.72, 1.29, 4.75], [4.48, -0.0, 5.66], [8.96, 2.58, 6.58], [6.72, 1.29, 7.49], [4.48, 0.0, 8.42], [8.97, 2.59, 9.33], [6.71, 1.31, 10.22], [4.48, 0.0, 11.18], [8.97, 2.59, 12.08], [6.77, 1.3, 12.84], [4.52, 0.08, 14.08], [6.77, 1.3, 15.32], [8.97, 2.59, 16.08], [4.48, -0.0, 16.98], [6.71, 1.3, 17.94], [8.97, 2.59, 18.83], [4.48, -0.0, 19.74], [6.72, 1.29, 20.67], [8.96, 2.58, 21.58], [4.48, -0.0, 22.5], [6.72, 1.29, 23.41], [8.96, 2.59, 24.3], [4.48, -0.0, 25.26], [6.72, 3.88, 2.9], [11.2, 6.47, 3.86], [8.96, 5.17, 4.75], [6.72, 3.88, 5.66], [11.2, 6.47, 6.59], [8.96, 5.17, 7.49], [6.72, 3.88, 8.42], [11.2, 6.47, 9.33], [8.96, 5.18, 10.22], [6.73, 3.88, 11.18], [11.21, 6.47, 12.08], [8.99, 5.19, 12.84], [6.74, 3.89, 14.08], [8.99, 5.18, 15.32], [11.21, 6.47, 16.08], [6.73, 3.88, 16.98], [8.97, 5.17, 17.94], [11.2, 6.46, 18.83], [6.72, 3.88, 19.74], [8.96, 5.17, 20.67], [11.2, 6.47, 21.57], [6.72, 3.88, 22.5], [8.96, 5.17, 23.41], [11.2, 6.47, 24.3], [6.72, 3.88, 25.26], [3.63, 2.09, 14.08]], "top_of_the_easiest_route_A": [[0.0, 0.0, 0.0], [4.48, 2.59, 1.24], [2.24, 1.29, 2.0], [2.24, 1.29, 26.16], [4.48, 2.59, 26.92], [2.24, 3.88, 0.0], [6.72, 6.47, 1.24], [4.48, 5.18, 2.0], [4.48, 5.18, 26.16], [6.72, 6.47, 26.92], [4.48, 0.0, 0.0], [8.96, 2.59, 1.24], [6.72, 1.29, 2.0], [6.72, 1.29, 26.16], [8.96, 2.59, 26.92], [6.72, 3.88, 0.0], [11.2, 6.47, 1.24], [8.96, 5.18, 2.0], [8.96, 5.18, 26.16], [11.2, 6.47, 26.92], [0.0, -0.02, 2.89], [4.48, 2.56, 3.86], [2.24, 1.25, 4.74], [-0.0, -0.05, 5.65], [4.48, 2.52, 6.58], [2.24, 1.22, 7.48], [-0.0, -0.09, 8.4], [4.48, 2.49, 9.34], [2.24, 1.16, 10.17], [-0.0, -0.11, 11.14], [4.48, 2.47, 12.1], [2.24, 0.92, 12.77], [-0.04, -0.02, 14.07], [2.24, 1.45, 15.28], [4.49, 2.7, 16.1], [0.02, 0.12, 16.99], [2.24, 1.39, 17.94], [4.48, 2.68, 18.84], [0.0, 0.08, 19.75], [2.24, 1.36, 20.68], [4.48, 2.65, 21.58], [-0.0, 0.05, 22.51], [2.24, 1.33, 23.42], [4.48, 2.61, 24.3], [-0.0, 0.02, 25.26], [2.24, 3.87, 2.89], [6.72, 6.44, 3.86], [4.48, 5.13, 4.74], [2.24, 3.83, 5.65], [6.72, 6.4, 6.57], [4.48, 5.1, 7.48], [2.24, 3.79, 8.41], [6.72, 6.36, 9.29], [4.47, 5.06, 10.2], [2.24, 3.76, 11.2], [6.72, 6.25, 12.02], [4.52, 5.11, 12.84], [2.24, 4.41, 14.2], [4.53, 5.29, 15.35], [6.72, 6.61, 16.07], [2.24, 3.99, 17.02], [4.49, 5.27, 17.97], [6.72, 6.57, 18.84], [2.24, 3.96, 19.75], [4.48, 5.25, 20.68], [6.72, 6.53, 21.58], [2.24, 3.93, 22.52], [4.48, 5.21, 23.42], [6.72, 6.5, 24.3], [2.24, 3.9, 25.27], [4.48, -0.02, 2.89], [8.96, 2.56, 3.86], [6.72, 1.25, 4.74], [4.48, -0.05, 5.65], [8.96, 2.52, 6.58], [6.72, 1.22, 7.49], [4.49, -0.09, 8.4], [8.97, 2.49, 9.34], [6.72, 1.21, 10.2], [4.49, -0.11, 11.14], [8.97, 2.47, 12.1], [6.72, 1.21, 12.82], [4.52, -0.03, 14.07], [6.72, 1.38, 15.32], [8.95, 2.69, 16.1], [4.46, 0.12, 16.99], [6.72, 1.4, 17.96], [8.97, 2.68, 18.84], [4.48, 0.08, 19.75], [6.72, 1.37, 20.68], [8.96, 2.65, 21.58], [4.48, 0.05, 22.51], [6.72, 1.33, 23.42], [8.96, 2.61, 24.3], [4.48, 0.02, 25.26], [6.72, 3.86, 2.89], [11.2, 6.44, 3.86], [8.96, 5.13, 4.74], [6.72, 3.83, 5.65], [11.2, 6.4, 6.58], [8.97, 5.1, 7.48], [6.72, 3.79, 8.4], [11.2, 6.37, 9.32], [8.98, 5.07, 10.2], [6.72, 3.76, 11.16], [11.2, 6.38, 12.04], [8.92, 5.11, 12.84], [6.72, 3.87, 14.1], [8.91, 5.29, 15.35], [11.2, 6.59, 16.18], [6.72, 3.98, 17.01], [8.95, 5.27, 17.97], [11.2, 6.57, 18.85], [6.72, 3.96, 19.76], [8.96, 5.25, 20.68], [11.2, 6.53, 21.59], [6.72, 3.93, 22.51], [8.96, 5.21, 23.42], [11.2, 6.5, 24.3], [6.72, 3.9, 25.27], [2.24, 2.75, 13.3]]}, "run_times": ["search for forms and paths on the learned potential PET-MAD, 13 runs (120 to 129 atoms): 1 to 1,425 s each on 8 vCPUs (AMD EPYC, AMD EPYC 9755, Intel Xeon).", "search for forms and paths on the learned potential PET-MAD, 2 runs (120 to 121 atoms): 23 to 659 s each on 16 vCPUs (AMD EPYC, AMD EPYC 9755).", "force constants on the learned potential PET-MAD, from which DFT's optimiser starts, 5 runs (120 to 121 atoms): 39 to 95 s each on 8 vCPUs (AMD EPYC, AMD EPYC 9755).", "r²SCAN relaxations of forms, paths and saddles in the DFT code, 7 runs (120 to 121 atoms): 13 to 49 s each on one H100.", "r²SCAN single point, with a search for lower electronic states, in the DFT code, 8 runs (120 to 129 atoms): 38 to 58 s each on one H100.", "PBEsol stresses of the perfect crystal, for its lattice, in the DFT code (1 atoms): 4 s on 16 vCPUs (AMD EPYC).", "PBEsol single point, with a search for lower electronic states, in the DFT code, 6 runs (120 to 129 atoms): 16 to 34 s each on one H100.", "RPBE stresses of the perfect crystal, for its lattice, in the DFT code (1 atoms): 5 s on 16 vCPUs (AMD EPYC).", "RPBE single point, with a search for lower electronic states, in the DFT code, 6 runs (120 to 129 atoms): 18 to 32 s each on one H100.", "r²SCAN relaxations of forms, paths and saddles in the DFT code, 3 runs (128 to 129 atoms): 402 to 772 s each on 8 vCPUs (AMD EPYC 9755).", "PBEsol single point, with a search for lower electronic states, in the DFT code, 2 runs (128 atoms): 151 to 224 s each on 16 vCPUs (Intel Xeon, Intel Xeon 6975P-C).", "RPBE single point, with a search for lower electronic states, in the DFT code, 2 runs (128 atoms): 161 to 292 s each on 16 vCPUs (Intel Xeon, Intel Xeon 6975P-C).", "r²SCAN single point, with a search for lower electronic states, in the DFT code (128 atoms): 710 s on 16 vCPUs (Intel Xeon)."]}